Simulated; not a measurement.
{"material": "P-3m1 CaMg₂Sb₂(0001) on P-4m2 InGaP₂(100) [zincblende (110)]", "family": "junctions of semiconductors and insulators", "design": {"substrate": "InGaP2", "film": "CaMg2Sb2", "fit": 1}, "method": "One abrupt interface between two stoichiometric slabs in vacuum, at 0 K, with the film strained to the substrate. Indices are on the axes of each space group's standard setting. Each crystal was relaxed beforehand in r²SCAN+rVV10 in VASP. The learned potential PET-MAD ranked its faces and endings, and with D3 chose the arrangement, and but for magnetic metals and some other magnets set the film's thinning and inner displacements and each slab's far face, which DFT holds as they are. r²SCAN+rVV10 in our DFT code (PAW, 480 eV, dipole correction) relaxed up to 6 Å on each side of the interface, and the same atoms of each slab alone, for up to three pairs of endings. The values are those of the pair with the highest work of separation less the cost of its two cuts, which is the potential's less what the bare slabs gain in DFT. Band edges are those of the unstrained bulk crystals in HSE06, plus any spin–orbit shift from r²SCAN in VASP, lined up by the atoms' potentials in each slab's middle, and followed to the interface along any field there.", "check_against_measurements": {"summary": "The valence offsets were compared with published measurements on 103 pairs, whatever face was measured, and the conduction offsets on 40, many of them derived from measured gaps. They were 0.91 and 0.93 eV off (root mean square). Half of the valence offsets were within 0.38 eV, but 19 missed by over 1 eV, and the worst by 3.9 eV. Sorted afterwards, those with a face that is said to be made neutral by a partly filled plane, or with a warning of a field, did no better than predicting no change, and those with a gap of over 6 eV were about 1.2 eV off. The work and the dipole are unchecked. About a fifth of the library was added after this comparison: most of its magnets, ordered alloys and semimetals, every crystal of over 24 atoms, and those with Pr, Nd or a noble gas.", "properties": {"valence offset": {"bar": "missed, with a mean error in a change of 0.92 eV, against a bar of 0.35 and 1.76 for predicting no change", "least_change_taken_as_resolved": "0.95 eV"}, "conduction offset": {"bar": "missed, with a mean error in a change of 0.70 eV, against a bar of 0.35 and 1.42 for predicting no change", "least_change_taken_as_resolved": "0.95 eV"}}}, "warnings": ["Under this face, InGaP₂'s ordered cell has planes with unlike shares of In and Ga, where a random alloy's are alike. So its bare levels and the values belong to this ordering and ending, and needn't be the alloy's.", "InGaP₂ is a small ordered cell, which stands for a crystal whose mixed atoms are usually disordered. Its gap and band edges may differ from a random one's by a few tenths of an eV.", "Nothing tests how far the two crystals would react in time, or whether this interface could be grown. Other faces, endings or oxygen contents can give very different values."], "substrate": {"formula": "InGaP2", "space_group": "P-4m2", "lattice_lengths_A": [3.985, 3.985, 5.709], "face": "(100)", "cells_in_the_ending": 1, "outer_planes_before_relaxing": "InP, GaP at 2.0 Å", "on_the_relaxed_bare_face": "each element's outermost atom lies at a depth of 0.0 Å for P, 0.6 Å for In and 2.1 Å for Ga", "hse06_gap_eV": 1.78, "r2scan_rvv10_gap_without_spin_orbit_coupling_eV": 1.39, "spin_orbit_coupling_included": true, "bare_ionisation_energy_eV": 5.42, "bare_electron_affinity_eV": 3.64}, "film": {"formula": "CaMg2Sb2", "space_group": "P-3m1", "lattice_lengths_A": [4.652, 4.652, 7.538], "face": "(0001)", "cells_in_the_ending": 1, "outer_planes_before_relaxing": "Mg, Sb at 0.9 Å, Ca at 2.8 Å", "on_the_relaxed_bare_face": "each element's outermost atom lies at a depth of 0.0 Å for Mg, 0.6 Å for Sb and 2.6 Å for Ca", "note": "The lattice lengths are the unstrained crystal's, and the bare levels the strained film's.", "hse06_gap_eV": 1.17, "r2scan_rvv10_gap_without_spin_orbit_coupling_eV": 1.15, "spin_orbit_coupling_included": true, "bare_ionisation_energy_eV": 3.68, "bare_electron_affinity_eV": 2.5}, "fit": "5 cells of CaMg₂Sb₂(0001) on 4 of InGaP₂(100), with [1-100] along [010], in 91.0 Å² and 171 atoms; the film is strained by −1.1% and −1.8% in the plane and +0.9% along its normal", "values": {"valence_offset_eV": 0.52, "conduction_offset_eV": -0.09, "work_of_separation_J_per_m2": 0.91, "shortest_distance_across_A": 2.48, "interface_dipole_eV": -1.22, "alignment": "between types I and II, as the two conduction edges are nearly level"}, "standard_errors": {}, "definitions": {"valence_offset_eV": "The film's valence edge less the substrate's.", "conduction_offset_eV": "The film's conduction edge less the substrate's.", "work_of_separation_J_per_m2": "The energy to part the interface into two relaxed slabs, with the film still strained.", "shortest_distance_across_A": "The shortest distance between an atom of the substrate and one of the film.", "interface_dipole_eV": "How far joining raises the film's levels against the substrate's, from where a common vacuum level puts them."}, "search": ["the learned potential PET-MAD, with D3's dispersion, relaxed 32 placings of 2 pairs of endings, and has a work of separation of 0.95 J/m² for this one", "InGaP₂ ends, before relaxing and in one cell of its face, in InP, GaP at 2.0 Å", "CaMg₂Sb₂ ends, before relaxing and in one cell of its face, in Mg, Sb at 0.9 Å, Ca at 2.8 Å", "InGaP₂'s indices are on its ordered cell's axes, and its (100) is the (110) face of its parent zincblende"], "other_endings": ["in the same DFT with InGaP₂ ending in GaP, InP at 2.0 Å, which ranks 0.16 J/m² behind: valence offset +0.73 eV, conduction offset +0.12 eV, dipole −1.35 eV and work of separation 0.74 J/m², with a bare ionisation energy of 5.76 eV for InGaP₂ and Mg–P nearest across (its joined cell's furthest atom, of Mg, moved 0.70 Å)"], "bonding": "shortest distance across 2.48 Å (Mg–P, the film's atom first); contacts within 1.17 times their covalent radii and 0.7 Å of both atoms' shortest: Mg–P 5.5 per nm² at 2.48–2.78 Å, Sb–In 3.3 per nm² at 2.97–3.06 Å, Mg–In 1.1 per nm² at 3.03 Å", "structure": {"cell_A": [[-7.969, 0.0, 0.0], [-3.985, -11.418, 0.0], [0.0, 0.0, 60.48]], "symbols": "Ga P In P Ga P In P Ga P In P Ga P In P Ga P In P Ga P In P Ga P In P Ga P In P Ga P In P Ga P In P Ga P In P Ga P In P Ga P In P Ga P In P Ga P In P Ga P In P Ga P In P Ga P In P Ga P In P Ga P In P Ga P In P Ga P In P Ga P In P Ga P In P Mg Sb Ca Sb Mg Mg Sb Ca Sb Mg Mg Sb Ca Sb Mg Mg Sb Ca Sb Mg Mg Sb Ca Sb Mg Mg Sb Ca Sb Mg Mg Sb Ca Sb Mg Mg Sb Ca Sb Mg Mg Sb Ca Sb Mg Mg Sb Ca Sb Mg Mg Sb Ca Sb Mg Mg Sb Ca Sb Mg Mg Sb Ca Sb Mg Mg Sb Ca Sb Mg Mg Sb Ca Sb Mg", "substrate_atoms": 96, "positions_from_the_learned_potential_A": [[-5.98, -3.21, 8.47], [-7.97, -4.26, 7.77], [-7.97, -5.69, 9.91], [-5.98, -1.53, 10.09], [-5.97, -2.87, 12.06], [-7.97, -4.19, 11.99], [-7.97, -5.71, 14.02], [-5.98, -1.55, 14.02], [-5.98, -2.85, 16.01], [-7.97, -4.16, 16.01], [-7.97, -5.71, 18.0], [-5.98, -1.55, 18.0], [-5.98, -2.85, 19.99], [-7.97, -4.16, 19.99], [-7.97, -5.71, 21.99], [-5.98, -1.55, 21.99], [-5.98, -2.85, 23.98], [-7.97, -4.16, 23.98], [-7.98, -5.67, 26.02], [-5.98, -1.56, 25.95], [-6.01, -2.85, 27.93], [-8.0, -4.15, 28.09], [-8.01, -5.93, 29.97], [-6.0, -1.53, 29.85], [-2.0, -3.21, 8.47], [-3.99, -4.26, 7.77], [-3.98, -5.69, 9.91], [-1.99, -1.53, 10.09], [-1.99, -2.87, 12.06], [-3.98, -4.19, 11.99], [-3.98, -5.71, 14.02], [-1.99, -1.55, 14.02], [-1.99, -2.85, 16.01], [-3.98, -4.16, 16.01], [-3.98, -5.71, 18.0], [-1.99, -1.55, 18.0], [-1.99, -2.85, 19.99], [-3.98, -4.16, 19.99], [-3.98, -5.71, 21.99], [-1.99, -1.55, 21.99], [-1.99, -2.85, 23.98], [-3.98, -4.16, 23.98], [-3.98, -5.67, 26.01], [-2.0, -1.53, 25.94], [-1.96, -2.78, 27.94], [-3.96, -4.08, 28.01], [-3.95, -5.68, 29.95], [-1.96, -1.61, 30.03], [-5.98, -8.92, 8.47], [-7.97, -9.97, 7.77], [-7.97, -11.4, 9.91], [-5.98, -7.24, 10.09], [-5.97, -8.58, 12.06], [-7.97, -9.9, 11.99], [-3.98, 0.0, 14.02], [-5.98, -7.26, 14.02], [-5.98, -8.56, 16.01], [-7.97, -9.87, 16.01], [-3.98, 0.0, 18.0], [-5.98, -7.26, 18.0], [-5.98, -8.56, 19.99], [-7.97, -9.87, 19.99], [-3.98, 0.0, 21.99], [-5.98, -7.26, 21.99], [-5.98, -8.56, 23.98], [-7.97, -9.87, 23.98], [-7.98, -11.4, 26.01], [-5.98, -7.22, 25.92], [-5.98, -8.54, 27.87], [-7.96, -9.86, 28.03], [-3.99, -0.07, 30.0], [-5.93, -7.23, 29.78], [-9.97, -8.92, 8.47], [-3.99, -9.97, 7.77], [-3.98, -11.4, 9.91], [-9.96, -7.24, 10.09], [-9.96, -8.58, 12.06], [-3.98, -9.9, 11.99], [0.0, 0.0, 14.02], [-9.96, -7.26, 14.02], [-9.96, -8.56, 16.01], [-3.98, -9.87, 16.01], [0.0, 0.0, 18.0], [-9.96, -7.26, 18.0], [-9.96, -8.56, 19.99], [-3.98, -9.87, 19.99], [0.0, 0.0, 21.99], [-9.96, -7.26, 21.99], [-9.96, -8.56, 23.98], [-3.98, -9.87, 23.98], [-7.97, -0.02, 25.95], [-9.96, -7.24, 25.92], [-9.98, -8.56, 27.86], [-4.0, -9.84, 27.92], [-11.93, -11.38, 29.88], [-10.03, -7.38, 29.83], [-8.17, -2.2, 52.71], [-5.52, -11.34, 52.06], [-10.83, -11.34, 50.1], [-8.17, -2.2, 48.25], [-5.52, -11.34, 47.3], [-8.17, -2.2, 45.33], [-5.52, -11.34, 44.38], [-10.83, -11.34, 42.51], [-8.17, -2.2, 40.64], [-5.52, -11.34, 39.69], [-8.17, -2.2, 37.72], [-5.54, -11.32, 36.8], [-10.83, -11.27, 34.98], [-8.15, -2.22, 33.6], [-1.62, -0.22, 32.43], [-4.19, -4.49, 52.71], [-5.52, -2.2, 52.06], [-2.86, -2.2, 50.1], [-4.19, -4.49, 48.25], [-5.52, -2.2, 47.3], [-4.19, -4.49, 45.33], [-5.52, -2.2, 44.38], [-2.86, -2.2, 42.51], [-4.19, -4.49, 40.64], [-5.52, -2.2, 39.69], [-4.19, -4.49, 37.72], [-5.51, -2.2, 36.8], [-2.92, -2.26, 34.98], [-4.17, -4.57, 32.73], [-5.73, -2.26, 32.22], [-4.19, -9.05, 52.71], [-5.52, -6.77, 52.06], [-2.86, -6.77, 50.1], [-4.19, -9.05, 48.25], [-5.52, -6.77, 47.3], [-4.19, -9.05, 45.33], [-5.52, -6.77, 44.38], [-2.86, -6.77, 42.51], [-4.19, -9.05, 40.64], [-5.52, -6.77, 39.69], [-4.19, -9.05, 37.72], [-5.51, -6.79, 36.75], [-2.87, -6.75, 34.82], [-4.17, -9.31, 32.9], [-5.68, -7.09, 32.25], [-8.17, -6.77, 52.71], [-9.5, -4.49, 52.06], [-6.84, -4.49, 50.1], [-8.17, -6.77, 48.25], [-9.51, -4.49, 47.3], [-8.17, -6.77, 45.33], [-9.5, -4.49, 44.38], [-6.85, -4.49, 42.51], [-8.17, -6.77, 40.64], [-9.51, -4.49, 39.69], [-8.17, -6.77, 37.72], [-9.52, -4.5, 36.8], [-6.79, -4.53, 34.99], [-8.28, -6.35, 32.98], [-1.65, -3.64, 31.83], [-8.17, -11.34, 52.71], [-9.5, -9.06, 52.06], [-6.84, -9.06, 50.1], [-8.17, -11.34, 48.25], [-9.51, -9.05, 47.3], [-8.17, -11.34, 45.33], [-9.5, -9.05, 44.38], [-6.85, -9.05, 42.51], [-8.17, -11.34, 40.64], [-9.51, -9.05, 39.69], [-8.17, -11.34, 37.72], [-9.5, -9.03, 36.76], [-6.85, -9.06, 34.86], [-8.29, -11.17, 32.93], [-9.56, -8.68, 31.98]], "relaxed_positions_A": [[-5.98, -3.21, 8.47], [-7.97, -4.26, 7.77], [-7.97, -5.69, 9.91], [-5.98, -1.53, 10.09], [-5.97, -2.87, 12.06], [-7.97, -4.19, 11.99], [-7.97, -5.71, 14.02], [-5.98, -1.55, 14.02], [-5.98, -2.85, 16.01], [-7.97, -4.16, 16.01], [-7.97, -5.71, 18.0], [-5.98, -1.55, 18.0], [-5.98, -2.85, 19.99], [-7.97, -4.16, 19.99], [-7.97, -5.71, 21.99], [-5.98, -1.55, 21.99], [-5.98, -2.85, 23.98], [-7.97, -4.16, 23.98], [-7.98, -5.67, 26.03], [-5.97, -1.55, 25.95], [-6.01, -2.84, 27.93], [-8.0, -4.16, 28.09], [-8.02, -5.92, 29.99], [-6.01, -1.53, 29.85], [-2.0, -3.21, 8.47], [-3.99, -4.26, 7.77], [-3.98, -5.69, 9.91], [-1.99, -1.53, 10.09], [-1.99, -2.87, 12.06], [-3.98, -4.19, 11.99], [-3.98, -5.71, 14.02], [-1.99, -1.55, 14.02], [-1.99, -2.85, 16.01], [-3.98, -4.16, 16.01], [-3.98, -5.71, 18.0], [-1.99, -1.55, 18.0], [-1.99, -2.85, 19.99], [-3.98, -4.16, 19.99], [-3.98, -5.71, 21.99], [-1.99, -1.55, 21.99], [-1.99, -2.85, 23.98], [-3.98, -4.16, 23.98], [-3.98, -5.67, 26.02], [-2.0, -1.53, 25.94], [-1.96, -2.77, 27.94], [-3.96, -4.07, 28.03], [-3.96, -5.68, 29.97], [-1.95, -1.6, 30.03], [-5.98, -8.92, 8.47], [-7.97, -9.97, 7.77], [-7.97, -11.4, 9.91], [-5.98, -7.24, 10.09], [-5.97, -8.58, 12.06], [-7.97, -9.9, 11.99], [-3.98, 0.0, 14.02], [-5.98, -7.26, 14.02], [-5.98, -8.56, 16.01], [-7.97, -9.87, 16.01], [-3.98, 0.0, 18.0], [-5.98, -7.26, 18.0], [-5.98, -8.56, 19.99], [-7.97, -9.87, 19.99], [-3.98, 0.0, 21.99], [-5.98, -7.26, 21.99], [-5.98, -8.56, 23.98], [-7.97, -9.87, 23.98], [-7.98, -11.4, 26.02], [-5.98, -7.22, 25.92], [-5.98, -8.54, 27.87], [-7.96, -9.85, 28.04], [-3.99, -0.07, 30.0], [-5.93, -7.23, 29.78], [-9.97, -8.92, 8.47], [-3.99, -9.97, 7.77], [-3.98, -11.4, 9.91], [-9.96, -7.24, 10.09], [-9.96, -8.58, 12.06], [-3.98, -9.9, 11.99], [0.0, 0.0, 14.02], [-9.96, -7.26, 14.02], [-9.96, -8.56, 16.01], [-3.98, -9.87, 16.01], [0.0, 0.0, 18.0], [-9.96, -7.26, 18.0], [-9.96, -8.56, 19.99], [-3.98, -9.87, 19.99], [0.0, 0.0, 21.99], [-9.96, -7.26, 21.99], [-9.96, -8.56, 23.98], [-3.98, -9.87, 23.98], [-7.97, -0.02, 25.96], [-9.96, -7.23, 25.92], [-9.98, -8.55, 27.87], [-4.0, -9.84, 27.92], [-11.92, -11.35, 29.91], [-10.03, -7.38, 29.85], [-8.16, -2.21, 52.74], [-5.51, -11.34, 52.1], [-10.82, -11.34, 50.13], [-8.17, -2.21, 48.28], [-5.52, -11.34, 47.33], [-8.16, -2.21, 45.37], [-5.51, -11.34, 44.42], [-10.83, -11.34, 42.55], [-8.17, -2.21, 40.67], [-5.52, -11.34, 39.72], [-8.16, -2.21, 37.76], [-5.53, -11.33, 36.82], [-10.82, -11.28, 35.0], [-8.14, -2.23, 33.6], [-1.62, -0.24, 32.43], [-4.18, -4.49, 52.74], [-5.51, -2.21, 52.1], [-2.85, -2.21, 50.13], [-4.18, -4.49, 48.28], [-5.52, -2.21, 47.33], [-4.18, -4.49, 45.37], [-5.51, -2.21, 44.42], [-2.86, -2.21, 42.55], [-4.18, -4.49, 40.67], [-5.52, -2.21, 39.72], [-4.18, -4.49, 37.76], [-5.5, -2.2, 36.82], [-2.9, -2.26, 35.01], [-4.17, -4.58, 32.74], [-5.73, -2.26, 32.22], [-4.18, -9.06, 52.74], [-5.51, -6.78, 52.1], [-2.85, -6.78, 50.13], [-4.18, -9.06, 48.28], [-5.52, -6.78, 47.33], [-4.18, -9.06, 45.37], [-5.51, -6.77, 44.42], [-2.86, -6.78, 42.55], [-4.18, -9.06, 40.67], [-5.52, -6.78, 39.72], [-4.18, -9.06, 37.76], [-5.5, -6.8, 36.77], [-2.87, -6.74, 34.85], [-4.17, -9.33, 32.89], [-5.68, -7.1, 32.24], [-8.16, -6.77, 52.74], [-9.5, -4.49, 52.1], [-6.83, -4.49, 50.13], [-8.17, -6.78, 48.28], [-9.5, -4.49, 47.33], [-8.16, -6.77, 45.37], [-9.5, -4.49, 44.42], [-6.84, -4.49, 42.55], [-8.17, -6.78, 40.67], [-9.5, -4.49, 39.72], [-8.16, -6.77, 37.76], [-9.51, -4.51, 36.84], [-6.8, -4.52, 35.02], [-8.27, -6.37, 33.0], [-1.65, -3.64, 31.81], [-8.16, -11.34, 52.74], [-9.5, -9.06, 52.1], [-6.83, -9.06, 50.13], [-8.17, -11.34, 48.28], [-9.5, -9.06, 47.33], [-8.16, -11.34, 45.37], [-9.5, -9.06, 44.42], [-6.84, -9.06, 42.55], [-8.17, -11.34, 40.67], [-9.5, -9.06, 39.72], [-8.16, -11.34, 37.76], [-9.49, -9.03, 36.78], [-6.84, -9.07, 34.89], [-8.29, -11.17, 32.94], [-9.54, -8.69, 31.98]], "largest_force_eV_per_A": 0.028}, "run_times": ["structure search with the learned potential PET-MAD and D3 (171 atoms): 381 s on 16 vCPUs (AMD EPYC).", "r²SCAN+rVV10 potentials and edges of a bulk crystal in our DFT code, 2 runs (4 to 5 atoms): 5 to 6 s each on 16 vCPUs (AMD EPYC, Intel Xeon).", "HSE06 band edges of a bulk crystal in our DFT code, 2 runs (4 to 5 atoms): 7 to 8 s each on 16 vCPUs (AMD EPYC).", "r²SCAN+rVV10 relaxation of a slab in our DFT code, 5 runs (75 to 171 atoms): 50 to 590 s each on 16 vCPUs (Intel Xeon).", "r²SCAN+rVV10 single point of a slab in our DFT code, 5 runs (75 to 171 atoms): 90 to 412 s each on 16 vCPUs (Intel Xeon)."]}